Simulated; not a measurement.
{"material": "C2/m Ni₃Sn₄(001) on F-43m GaN(100)", "family": "metals on semiconductors and insulators", "design": {"substrate": "GaN F-43m", "film": "Ni3Sn4", "fit": 1}, "method": "One abrupt interface between two stoichiometric slabs in vacuum, at 0 K, with the film strained to the substrate. Indices are on the axes of each space group's standard setting. Each crystal was relaxed beforehand in r²SCAN+rVV10 in VASP. The learned potential PET-MAD ranked its faces and endings, and with D3 chose the arrangement, and but for magnetic metals and some other magnets set the film's thinning and inner displacements and each slab's far face, which DFT holds as they are. r²SCAN+rVV10 in our DFT code (PAW, 480 eV, dipole correction) relaxed up to 6 Å on each side of the interface, and the same atoms of each slab alone, for up to three pairs of endings. The values are those of the pair whose joined cell has the lowest energy in that DFT, once their unlike far faces are allowed for. The joined cells have the same atoms, and what one far face costs more than another is taken from single points of the same method, on slabs as wide as one repeat of the ending, which have those far faces, as the potential relaxed them, under the same top. Band edges are those of the unstrained bulk crystals in HSE06, plus any spin–orbit shift, lined up by the atoms' potentials in each slab's middle, and followed to the interface along any field there. The spin–orbit shifts of GaN are from r²SCAN in VASP.", "check_against_measurements": {"summary": "The barriers were compared with published measurements on 249 pairs, whatever face was measured and with a pair's two barriers related by its measured gap, and were 0.45 eV off for electrons and 0.53 for holes (root mean square), with the largest misses on wide gaps. Their differences between two substrates under one metal beat predicting none, though for electrons only narrowly without the gaps of over 5 eV, but those between two metals on one substrate didn't: they were 0.44 eV off against 0.38, though 70% of those measured at 0.2 eV or more had the right sign. The works were compared with those of 62 pairs, mostly from liquid drops on ceramics or glass and then raised by 28% (the median by which the solid metals' calculated surface energies exceed their liquids' measured surface tensions), and were 0.76 J/m² too high on average, most of all on nitrides, SiC and diamond, and their differences were worse than predicting none (1.04 against 0.54 J/m²). The dipole is unchecked. Where two metals' barriers were calculated to differ by 0.65 eV or more, the measured difference was typically a third of that, so a ranking of metals is the calculation's, and may not hold in real contacts. The 25 electron barriers that were calculated at 0.6 eV or less, with 1.5 eV or more for holes, were 0.5 eV too low on average. About a fifth of the library was added after this comparison: most of its magnets, ordered alloys and semimetals, every crystal of over 24 atoms, and those with Pr, Nd or a noble gas. Eleven electron barriers with those metals, seven of them Cr's, were then 0.77 eV off, or 0.43 without Cr on BN, which was 2.2 eV too low. Three more were stopped unfinished.", "properties": {"electron barrier": {"bar": "missed, with an error in a change of substrate of 0.63 eV, against a bar of 0.40 and 1.31 for predicting no change", "least_change_taken_as_resolved": "0.65 eV"}, "hole barrier": {"bar": "missed, with an error in a change of substrate of 0.80 eV, against a bar of 0.40 and 1.71 for predicting no change", "least_change_taken_as_resolved": "0.8 eV"}}, "failed": {"a barrier's change between two metals on one substrate": "an error of 0.44 eV, against a bar of 0.40 and 0.38 for predicting no change", "work of separation": "an error in a change of 1.04 J/m², against a bar of 0.45 and 0.54 for predicting no change"}}, "known_limit": "Against measurements of liquid metals on crystals with a gap, this method's works of separation did worse than predicting no change. They are those of ideal, clean faces, and can be many times the measured ones, above all on diamond, SiC and nitrides. Our DFT code often warns that a k-mesh, which is shifted off Γ, lacks the crystal's symmetry. For 107 bulk crystals with that warning, the HSE06 gaps were within 0.1 eV of VASP's. Its effect on the slabs is untested.", "warnings": ["Nothing tests how far the two crystals would react in time, or whether this interface could be grown. Other faces, endings or oxygen contents can give very different values."], "caution": "Some of these results are doubtful; see the notes after them.", "substrate": {"formula": "GaN", "space_group": "F-43m", "lattice_lengths_A": [4.497, 4.497, 4.497], "face": "(100)", "cells_in_the_ending": 2, "outer_planes_before_relaxing": "Ga, N₂ at 1.1 Å, Ga₂ at 2.2 Å", "on_the_relaxed_bare_face": "each element's outermost atom lies at a depth of 0.0 Å for Ga and 0.6 Å for N", "hse06_gap_eV": 3.0, "r2scan_rvv10_gap_without_spin_orbit_coupling_eV": 2.14, "spin_orbit_coupling_included": true, "bare_ionisation_energy_eV": null, "bare_electron_affinity_eV": null}, "film": {"formula": "Ni3Sn4", "space_group": "C2/m", "lattice_lengths_A": [12.135, 4.041, 5.201], "face": "(001)", "cells_in_the_ending": 1, "outer_planes_before_relaxing": "NiSn, Sn at 0.7 Å, Ni at 1.7 Å, Sn at 2.6 Å", "on_the_relaxed_bare_face": "each element's outermost atom lies at a depth of 0.0 Å for Sn and 0.0 Å for Ni", "note": "The lattice lengths are the unstrained crystal's, and the bare levels the strained film's.", "bare_work_function_eV": 4.41}, "fit": "3 cells of Ni₃Sn₄(001) on 8 of GaN(100), with [130] along [001], in 80.9 Å² and 207 atoms; the film is strained by +4.9% and +4.8% in the plane and −3.4% along its normal", "values": {"electron_barrier_eV": 1.24, "hole_barrier_eV": 1.76, "work_of_separation_J_per_m2": null, "shortest_distance_across_A": 1.96, "interface_dipole_eV": null}, "standard_errors": {}, "definitions": {"electron_barrier_eV": "The substrate's conduction edge less the Fermi level.", "hole_barrier_eV": "The Fermi level less the substrate's valence edge.", "work_of_separation_J_per_m2": "The energy to part the interface into two relaxed slabs, with the film still strained.", "shortest_distance_across_A": "The shortest distance between an atom of the substrate and one of the film.", "interface_dipole_eV": "How far joining raises the film's levels against the substrate's, from where a common vacuum level puts them."}, "search": ["GaN(100) is made neutral by a partly filled outer plane, and ends, before relaxing and in 2 cells of its face, in Ga, N₂ at 1.1 Å, Ga₂ at 2.2 Å", "Ni₃Sn₄ ends, before relaxing and in one cell of its face, in NiSn, Sn at 0.7 Å, Ni at 1.7 Å, Sn at 2.6 Å"], "other_endings": null, "bonding": "shortest distance across 1.96 Å (Ni–N, the film's atom first); contacts within 1.17 times their covalent radii and 0.7 Å of both atoms' shortest: Ni–N 3.7 per nm² at 1.96–2.17 Å, Sn–N 4.9 per nm² at 2.16–2.20 Å, Ni–Ga 4.9 per nm² at 2.24–2.41 Å, Sn–Ga 4.9 per nm² at 2.53–2.96 Å", "structure": {"cell_A": [[6.359, 6.359, 0.0], [-6.359, 6.359, 0.0], [0.0, 0.0, 48.0]], "symbols": "Ga N N Ga Ga N N Ga Ga N N Ga Ga N N Ga Ga N N Ga Ga N N Ga Ga N N Ga Ga N N Ga Ga N N Ga Ga N N Ga Ga N N Ga Ga N N Ga Ga N N Ga Ga N N Ga Ga N N Ga Ga N N Ga Ga N N Ga Ga N N Ga Ga N N Ga Ga N N Ga Ga N N Ga Ga N N Ga Ga N N Ga Ga N N Ga Ga N N Ga Ga N N Ga Ga N N Ga Ga N N Ga Ga N N Ga Ga N N Ga Ga N N Ga Ga N N Ga Ga N N Ga Ga N N Ga Ga N N Ga Ga N N Ga Ni Sn Sn Ni Sn Sn Ni Ni Sn Sn Ni Sn Sn Ni Ni Sn Sn Ni Sn Sn Ni Ni Sn Sn Ni Sn Sn Ni Ni Sn Sn Ni Sn Sn Ni Ni Sn Sn Ni Sn Sn Ni Ni Sn Sn Ni Sn Sn Ni Ni Sn Sn Ni Sn Sn Ni Ni Sn Sn Ni Sn Sn Ni", "substrate_atoms": 144, "positions_from_the_learned_potential_A": [[-1.59, 4.77, 7.21], [-0.08, 1.59, 7.77], [0.08, 4.77, 7.78], [-3.18, 3.18, 8.9], [0.0, 3.18, 8.9], [1.59, 3.18, 10.03], [-1.59, 3.18, 10.03], [1.59, 1.59, 11.15], [1.59, 4.77, 11.15], [0.0, 1.59, 12.27], [0.0, 4.77, 12.27], [3.18, 3.18, 13.4], [-0.0, 3.18, 13.4], [1.59, 3.18, 14.52], [-1.59, 3.18, 14.52], [-1.59, 4.77, 15.65], [-1.59, 1.59, 15.65], [-0.0, 1.59, 16.77], [-0.0, 4.77, 16.77], [-3.18, 3.18, 17.89], [0.0, 3.18, 17.89], [1.59, 3.18, 19.02], [-1.59, 3.18, 19.02], [1.59, 1.59, 20.14], [1.59, 4.77, 20.14], [0.0, 1.59, 21.25], [-0.0, 4.76, 21.26], [-3.16, 3.18, 22.36], [0.02, 3.17, 22.37], [1.57, 3.16, 23.55], [-1.56, 3.17, 23.48], [-1.57, 4.73, 24.61], [-1.57, 1.63, 24.64], [-0.02, 1.66, 25.89], [-0.05, 4.77, 25.87], [-0.11, 3.23, 27.1], [-4.77, 7.95, 7.21], [-3.26, 4.77, 7.77], [-3.1, 7.95, 7.78], [-0.0, 0.0, 8.9], [-3.18, 6.36, 8.9], [-1.59, 6.36, 10.03], [-4.77, 6.36, 10.03], [-1.59, 4.77, 11.15], [-1.59, 7.95, 11.15], [-3.18, 4.77, 12.27], [-3.18, 7.95, 12.27], [-0.0, 6.36, 13.4], [-3.18, 6.36, 13.4], [-1.59, 6.36, 14.52], [-4.77, 6.36, 14.52], [1.59, 1.59, 15.65], [-4.77, 4.77, 15.65], [-3.18, 4.77, 16.77], [-3.18, 7.95, 16.77], [-6.36, 6.36, 17.89], [-3.18, 6.36, 17.89], [-1.59, 6.36, 19.02], [-4.77, 6.36, 19.02], [-1.59, 4.77, 20.14], [-1.59, 7.95, 20.14], [-3.18, 4.78, 21.27], [-3.18, 7.95, 21.27], [0.01, 0.02, 22.39], [-3.17, 6.38, 22.39], [-1.59, 6.34, 23.52], [-4.76, 6.43, 23.53], [1.62, 1.63, 24.76], [-4.75, 4.78, 24.51], [-3.19, 4.57, 25.66], [-3.13, 7.87, 25.86], [-3.19, 6.14, 26.64], [1.59, 7.95, 7.21], [3.1, 4.77, 7.77], [3.26, 7.95, 7.78], [-0.0, 6.36, 8.9], [3.18, 6.36, 8.9], [4.77, 6.36, 10.03], [1.59, 6.36, 10.03], [4.77, 4.77, 11.15], [-1.59, 1.59, 11.15], [3.18, 4.77, 12.27], [3.18, 7.95, 12.27], [6.36, 6.36, 13.4], [3.18, 6.36, 13.4], [4.77, 6.36, 14.52], [1.59, 6.36, 14.52], [1.59, 7.95, 15.65], [1.59, 4.77, 15.65], [3.18, 4.77, 16.77], [3.18, 7.95, 16.77], [0.0, 6.36, 17.89], [3.18, 6.36, 17.89], [4.77, 6.36, 19.02], [1.59, 6.36, 19.02], [4.77, 4.77, 20.14], [4.77, 7.95, 20.14], [3.18, 4.76, 21.27], [3.18, 7.94, 21.26], [-0.02, 6.35, 22.37], [3.19, 6.35, 22.39], [4.79, 6.39, 23.52], [1.57, 6.32, 23.47], [1.61, 7.92, 24.53], [1.55, 4.75, 24.65], [3.15, 4.75, 25.63], [3.16, 8.03, 25.7], [3.23, 6.33, 26.54], [-1.59, 11.13, 7.21], [-0.08, 7.95, 7.77], [0.08, 11.13, 7.78], [3.18, 3.18, 8.9], [0.0, 9.54, 8.9], [1.59, 9.54, 10.03], [-1.59, 9.54, 10.03], [1.59, 7.95, 11.15], [-4.77, 4.77, 11.15], [-0.0, 7.95, 12.27], [0.0, 11.13, 12.27], [3.18, 9.54, 13.4], [-0.0, 9.54, 13.4], [1.59, 9.54, 14.52], [-1.59, 9.54, 14.52], [-1.59, 11.13, 15.65], [-1.59, 7.95, 15.65], [-0.0, 7.95, 16.77], [-0.0, 11.13, 16.77], [-3.18, 9.54, 17.89], [-0.0, 9.54, 17.89], [1.59, 9.54, 19.02], [-1.59, 9.54, 19.02], [1.59, 7.95, 20.14], [1.59, 11.13, 20.14], [-0.01, 7.94, 21.25], [-0.0, 11.14, 21.27], [3.16, 3.17, 22.4], [-0.02, 9.53, 22.36], [1.58, 9.53, 23.45], [-1.59, 9.51, 23.49], [4.74, 4.74, 24.6], [-1.62, 7.95, 24.65], [0.04, 7.92, 25.67], [0.03, 11.18, 25.65], [0.45, 9.55, 26.59], [-0.74, 11.82, 40.77], [4.1, 7.58, 40.79], [0.92, 5.45, 40.4], [3.35, 5.46, 39.43], [-0.5, 11.81, 38.37], [2.84, 7.57, 37.9], [1.17, 5.46, 37.72], [0.72, 7.58, 36.15], [-1.02, 1.22, 36.04], [2.37, 5.45, 35.43], [4.81, 5.43, 34.51], [0.89, 7.54, 33.59], [4.29, 7.53, 32.98], [2.55, 5.41, 32.87], [2.16, 7.58, 31.31], [0.42, 5.4, 31.08], [3.82, 5.49, 30.81], [-0.11, 11.79, 29.83], [2.29, 7.66, 28.76], [6.17, 6.32, 27.21], [4.09, 5.6, 28.47], [-0.74, 3.34, 40.77], [-2.26, 5.46, 40.79], [0.92, 9.69, 40.4], [-3.01, 3.34, 39.43], [-0.5, 3.33, 38.37], [-3.52, 5.45, 37.9], [1.17, 9.7, 37.72], [0.72, 11.82, 36.15], [-1.02, 5.46, 36.04], [2.37, 9.69, 35.43], [-1.55, 3.31, 34.51], [0.89, 11.78, 33.59], [-2.07, 5.41, 32.98], [2.55, 9.65, 32.87], [-4.19, 5.38, 31.28], [0.44, 9.6, 31.28], [-2.38, 3.26, 30.54], [0.01, 3.36, 29.5], [-4.21, 4.96, 28.77], [-0.27, 6.48, 27.24], [2.81, 9.49, 26.97], [-0.74, 7.58, 40.77], [-2.26, 9.7, 40.79], [0.92, 1.21, 40.4], [-3.01, 7.57, 39.43], [-0.5, 7.57, 38.37], [2.84, 3.33, 37.9], [1.17, 1.22, 37.72], [0.72, 3.34, 36.15], [-1.02, 9.7, 36.04], [-3.99, 7.57, 35.43], [-1.55, 7.55, 34.51], [0.89, 3.3, 33.59], [-2.07, 9.65, 32.98], [-3.81, 7.53, 32.87], [2.12, 3.29, 31.32], [0.47, 1.26, 31.02], [-2.68, 7.44, 30.45], [-0.17, 7.46, 29.66], [2.37, 3.57, 28.66], [-0.97, 9.71, 28.69], [-2.53, 7.92, 27.9]], "relaxed_positions_A": [[-1.59, 4.77, 7.21], [-0.08, 1.59, 7.77], [0.08, 4.77, 7.78], [-3.18, 3.18, 8.9], [0.0, 3.18, 8.9], [1.59, 3.18, 10.03], [-1.59, 3.18, 10.03], [1.59, 1.59, 11.15], [1.59, 4.77, 11.15], [0.0, 1.59, 12.27], [0.0, 4.77, 12.27], [3.18, 3.18, 13.4], [0.0, 3.18, 13.4], [1.59, 3.18, 14.52], [-1.59, 3.18, 14.52], [-1.59, 4.77, 15.65], [-1.59, 1.59, 15.65], [0.0, 1.59, 16.77], [0.0, 4.77, 16.77], [-3.18, 3.18, 17.89], [0.0, 3.18, 17.89], [1.59, 3.18, 19.02], [-1.59, 3.18, 19.02], [1.59, 1.59, 20.14], [1.59, 4.77, 20.14], [0.0, 1.59, 21.25], [0.0, 4.76, 21.26], [-3.16, 3.18, 22.37], [0.02, 3.17, 22.37], [1.57, 3.16, 23.55], [-1.55, 3.17, 23.48], [-1.57, 4.73, 24.62], [-1.57, 1.63, 24.64], [-0.01, 1.66, 25.91], [-0.04, 4.78, 25.88], [-0.09, 3.23, 27.09], [-4.77, 7.95, 7.21], [-3.26, 4.77, 7.77], [-3.1, 7.95, 7.78], [-0.0, 0.0, 8.9], [-3.18, 6.36, 8.9], [-1.59, 6.36, 10.03], [-4.77, 6.36, 10.03], [-1.59, 4.77, 11.15], [-1.59, 7.95, 11.15], [-3.18, 4.77, 12.27], [-3.18, 7.95, 12.27], [0.0, 6.36, 13.4], [-3.18, 6.36, 13.4], [-1.59, 6.36, 14.52], [-4.77, 6.36, 14.52], [1.59, 1.59, 15.65], [-4.77, 4.77, 15.65], [-3.18, 4.77, 16.77], [-3.18, 7.95, 16.77], [-6.36, 6.36, 17.89], [-3.18, 6.36, 17.89], [-1.59, 6.36, 19.02], [-4.77, 6.36, 19.02], [-1.59, 4.77, 20.14], [-1.59, 7.95, 20.14], [-3.18, 4.78, 21.27], [-3.18, 7.96, 21.26], [0.01, 0.02, 22.4], [-3.17, 6.38, 22.39], [-1.59, 6.34, 23.52], [-4.76, 6.43, 23.53], [1.63, 1.63, 24.77], [-4.75, 4.79, 24.52], [-3.2, 4.58, 25.66], [-3.13, 7.85, 25.85], [-3.16, 6.14, 26.66], [1.59, 7.95, 7.21], [3.1, 4.77, 7.77], [3.26, 7.95, 7.78], [-0.0, 6.36, 8.9], [3.18, 6.36, 8.9], [4.77, 6.36, 10.03], [1.59, 6.36, 10.03], [4.77, 4.77, 11.15], [-1.59, 1.59, 11.15], [3.18, 4.77, 12.27], [3.18, 7.95, 12.27], [6.36, 6.36, 13.4], [3.18, 6.36, 13.4], [4.77, 6.36, 14.52], [1.59, 6.36, 14.52], [1.59, 7.95, 15.65], [1.59, 4.77, 15.65], [3.18, 4.77, 16.77], [3.18, 7.95, 16.77], [0.0, 6.36, 17.89], [3.18, 6.36, 17.89], [4.77, 6.36, 19.02], [1.59, 6.36, 19.02], [4.77, 4.77, 20.14], [4.77, 7.95, 20.14], [3.18, 4.76, 21.27], [3.18, 7.94, 21.26], [-0.01, 6.35, 22.37], [3.19, 6.35, 22.39], [4.79, 6.39, 23.52], [1.57, 6.32, 23.47], [1.62, 7.93, 24.53], [1.56, 4.75, 24.66], [3.15, 4.76, 25.64], [3.16, 8.03, 25.69], [3.24, 6.35, 26.55], [-1.59, 11.13, 7.21], [-0.08, 7.95, 7.77], [0.08, 11.13, 7.78], [3.18, 3.18, 8.9], [0.0, 9.54, 8.9], [1.59, 9.54, 10.03], [-1.59, 9.54, 10.03], [1.59, 7.95, 11.15], [-4.77, 4.77, 11.15], [0.0, 7.95, 12.27], [0.0, 11.13, 12.27], [3.18, 9.54, 13.4], [0.0, 9.54, 13.4], [1.59, 9.54, 14.52], [-1.59, 9.54, 14.52], [-1.59, 11.13, 15.65], [-1.59, 7.95, 15.65], [0.0, 7.95, 16.77], [0.0, 11.13, 16.77], [-3.18, 9.54, 17.89], [0.0, 9.54, 17.89], [1.59, 9.54, 19.02], [-1.59, 9.54, 19.02], [1.59, 7.95, 20.14], [1.59, 11.13, 20.14], [-0.01, 7.94, 21.25], [-0.0, 11.14, 21.27], [3.16, 3.17, 22.4], [-0.02, 9.53, 22.36], [1.58, 9.54, 23.44], [-1.6, 9.51, 23.49], [4.73, 4.74, 24.61], [-1.61, 7.96, 24.65], [0.05, 7.93, 25.66], [0.03, 11.18, 25.65], [0.46, 9.56, 26.58], [-0.77, 11.83, 40.79], [4.08, 7.59, 40.81], [0.9, 5.46, 40.42], [3.33, 5.47, 39.45], [-0.52, 11.82, 38.39], [2.81, 7.58, 37.92], [1.14, 5.47, 37.74], [0.69, 7.59, 36.17], [-1.04, 1.23, 36.06], [2.35, 5.46, 35.45], [4.79, 5.44, 34.53], [0.87, 7.55, 33.61], [4.26, 7.54, 33.0], [2.52, 5.42, 32.89], [2.09, 7.59, 31.32], [0.39, 5.39, 31.08], [3.79, 5.5, 30.82], [-0.13, 11.82, 29.85], [2.26, 7.63, 28.78], [6.15, 6.31, 27.21], [4.07, 5.55, 28.47], [-0.77, 3.35, 40.79], [-2.28, 5.47, 40.81], [0.9, 9.7, 40.42], [-3.03, 3.35, 39.45], [-0.52, 3.35, 38.39], [-3.54, 5.47, 37.92], [1.14, 9.71, 37.74], [0.69, 11.83, 36.17], [-1.04, 5.47, 36.06], [2.35, 9.7, 35.45], [-1.57, 3.32, 34.53], [0.87, 11.79, 33.61], [-2.09, 5.43, 33.0], [2.52, 9.66, 32.89], [-4.25, 5.39, 31.31], [0.38, 9.62, 31.31], [-2.43, 3.26, 30.56], [-0.03, 3.34, 29.5], [-4.22, 5.02, 28.79], [-0.23, 6.5, 27.24], [2.83, 9.48, 26.96], [-0.77, 7.59, 40.79], [-2.28, 9.71, 40.81], [0.9, 1.22, 40.42], [-3.03, 7.59, 39.45], [-0.52, 7.59, 38.39], [2.81, 3.35, 37.92], [1.14, 1.23, 37.74], [0.69, 3.35, 36.17], [-1.04, 9.71, 36.06], [-4.01, 7.58, 35.45], [-1.57, 7.56, 34.53], [0.87, 3.31, 33.61], [-2.09, 9.66, 33.0], [-3.83, 7.54, 32.89], [2.07, 3.29, 31.35], [0.41, 1.27, 31.05], [-2.72, 7.43, 30.49], [-0.21, 7.47, 29.7], [2.35, 3.51, 28.74], [-0.94, 9.71, 28.69], [-2.52, 7.91, 27.93]], "largest_force_eV_per_A": 0.035}, "notes_on_the_results": {"warnings": ["GaN's bare levels, and so the dipole, are those of its partly filled plane, and may be far from a real surface's. So may the line-up, where the crystals hardly bond.", "The joined cell has rearranged, moving an atom of Sn in Ni₃Sn₄ by 1.6 Å, and another search could end elsewhere.", "The crystals have begun to react or mix, and the values include that. These atoms have lost at least half of their shortest bonds to their own crystal, and are bonded to the other: 2 Sn of Ni₃Sn₄ (from Ni to N) and 1 Ni of Ni₃Sn₄ (from Sn to N).", "The comparison with measurements ranked the pairs of endings by their works of separation less the learned potential's costs of cutting their faces, and wasn't repeated with this ranking."], "why_null": "Values of other_endings, bare_ionisation_energy_eV, bare_electron_affinity_eV, work_of_separation_J_per_m2 and interface_dipole_eV that aren't known to be sound are left out."}, "run_times": ["structure search with the learned potential PET-MAD and D3 (207 atoms): 548 s on 16 vCPUs (AMD EPYC).", "r²SCAN+rVV10 potentials and edges of a bulk crystal in our DFT code (2 atoms): 6 s on 16 vCPUs (AMD EPYC).", "HSE06 band edges of a bulk crystal in our DFT code (2 atoms): 4 s on 16 vCPUs (AMD EPYC).", "r²SCAN+rVV10 relaxation of a slab in our DFT code, 5 runs (63 to 207 atoms): 95 to 744 s each on 16 vCPUs (Intel Xeon).", "r²SCAN+rVV10 single point of a slab in our DFT code, 2 runs (207 atoms): 333 to 340 s each on 60 vCPUs (AMD EPYC, Intel Xeon).", "r²SCAN+rVV10 single point of a slab in our DFT code, 3 runs (63 to 144 atoms): 171 to 355 s each on 16 vCPUs (Intel Xeon).", "r²SCAN+rVV10 single points of two or three slabs that differ in their far faces, for the ranking, in our DFT code (36 to 40 atoms): 147 s on 16 vCPUs (Intel Xeon).", "HSE06 band edges of GaN, at listed points and over the zone, in our DFT code (2 atoms): 10 s on 16 vCPUs (Intel Xeon)."]}